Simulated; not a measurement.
{"material": "amorphous Si₄₀La₃₃Sc₂₇ oxynitride with 22% N", "family": "silicate, aluminate and oxynitride glasses", "design": {"Al": 0, "Mg": 0, "Sr": 0, "La": 33, "Y": 0, "Sc": 27, "Ta": 0, "Ti": 0, "nitrogen": 22}, "nominal_atomic_percent": {"Si": 15.8, "La": 13.04, "Sc": 10.66, "O": 47.19, "N": 13.31}, "method": "One small cell of this glass, which a learned potential quenched from the melt. r²SCAN in the DFT code relaxed the atoms without spin, in a cell whose volume the potential had set, and HSE06 was run on the result. A gap lies between a cell's highest filled and lowest empty levels at Γ, so tail and defect states count. The formation energy is from the elements' crystals and O₂ and N₂ molecules, with no correction. The quench is many orders of magnitude faster than any real melt's, and the glass has no hydrogen or pores, so a deposited film may be denser or lighter. This composition may crystallise, unmix or lose nitrogen when it is really melted.", "check_against_measurements": "None of these values has been checked against measurements.", "atoms_in_the_cell": {"La": 10, "N": 10, "O": 36, "Sc": 8, "Si": 12}, "shows_crystalline_order": false, "formation_energy_ev_per_atom": -2.985, "r2scan_gap_ev": 3.677, "hse06_gap_ev": 4.729, "relaxation": {"converged": true, "steps": 9, "energy_change_ev": -0.143, "largest_force_left_ev_per_angstrom": 0.039}, "structure_from_the_learned_potential": {"cubic_cell_side_angstrom": 10.164, "positions_angstrom": {"La": [[0.486, 6.058, 3.491], [1.702, 9.52, 3.838], [9.856, 7.514, 7.027], [6.514, 4.716, 7.764], [2.549, 2.815, 1.509], [8.266, 9.056, 3.097], [8.947, 2.022, 0.908], [8.203, 1.112, 6.327], [5.018, 2.704, 4.839], [1.633, 0.95, 8.524]], "N": [[5.129, 5.405, 1.346], [2.67, 3.114, 5.499], [10.11, 7.075, 1.054], [1.101, 5.95, 8.96], [8.914, 4.872, 7.544], [9.91, 3.065, 5.195], [7.008, 9.6, 5.14], [5.062, 8.111, 6.426], [0.943, 3.593, 7.614], [7.751, 8.923, 7.67]], "O": [[5.67, 3.29, 9.819], [8.4, 9.141, 0.266], [5.288, 4.916, 5.456], [6.206, 10.041, 2.523], [6.286, 0.252, 9.597], [3.428, 2.895, 8.127], [6.224, 2.31, 6.971], [0.568, 9.002, 9.227], [8.15, 6.499, 2.969], [9.586, 3.983, 2.662], [3.097, 5.353, 6.996], [7.212, 6.092, 9.86], [10.068, 8.261, 4.631], [7.301, 3.726, 1.554], [0.934, 1.942, 0.248], [8.646, 1.028, 8.748], [2.703, 7.281, 0.337], [3.707, 1.128, 0.173], [7.453, 6.913, 5.957], [3.715, 10.084, 5.206], [8.608, 1.567, 3.382], [1.603, 1.744, 3.49], [5.33, 7.907, 0.701], [0.466, 5.644, 5.739], [7.476, 3.799, 4.459], [3.844, 0.116, 7.837], [5.315, 7.128, 3.778], [4.892, 6.219, 8.831], [3.676, 9.091, 2.529], [0.167, 9.653, 1.802], [0.955, 0.828, 5.933], [1.853, 5.205, 1.529], [2.511, 8.182, 6.869], [4.857, 2.919, 2.354], [9.516, 4.176, 10.104], [2.659, 6.841, 3.87]], "Sc": [[3.96, 6.461, 5.405], [6.829, 5.832, 4.326], [5.191, 9.173, 4.044], [8.416, 5.464, 1.187], [3.875, 6.981, 2.144], [4.977, 1.685, 8.72], [4.923, 9.864, 1.009], [2.987, 6.825, 8.443]], "Si": [[1.312, 2.188, 5.053], [0.039, 4.636, 8.72], [8.832, 3.12, 3.83], [5.703, 3.804, 1.232], [5.662, 6.442, 0.096], [10.019, 8.698, 0.494], [10.033, 4.279, 6.394], [2.589, 3.787, 7.063], [3.801, 9.224, 6.631], [1.355, 6.333, 0.439], [6.772, 8.398, 6.36], [7.724, 9.842, 9.075]]}}, "structure_relaxed_by_dft": {"cubic_cell_side_angstrom": 10.164, "positions_angstrom": {"La": [[0.492, 6.057, 3.471], [1.697, 9.519, 3.77], [9.861, 7.523, 6.961], [6.514, 4.722, 7.726], [2.574, 2.866, 1.486], [8.24, 9.036, 3.078], [8.961, 2.032, 0.895], [8.192, 1.094, 6.333], [4.994, 2.645, 4.85], [1.648, 0.924, 8.535]], "N": [[5.05, 5.349, 1.324], [2.683, 3.091, 5.567], [0.002, 7.16, 1.108], [1.099, 5.982, 8.965], [8.927, 4.862, 7.551], [9.933, 3.03, 5.212], [6.995, 9.552, 5.117], [5.032, 8.081, 6.435], [0.952, 3.602, 7.632], [7.75, 8.924, 7.64]], "O": [[5.754, 3.232, 9.872], [8.361, 9.123, 0.266], [5.27, 4.894, 5.43], [6.166, 10.017, 2.501], [6.242, 0.203, 9.563], [3.461, 2.982, 8.213], [6.207, 2.338, 6.965], [0.53, 9.05, 9.212], [8.14, 6.504, 2.955], [9.631, 3.954, 2.679], [3.079, 5.378, 6.991], [7.211, 6.054, 9.9], [10.061, 8.245, 4.614], [7.309, 3.79, 1.644], [0.955, 1.987, 0.231], [8.62, 1.01, 8.761], [2.732, 7.346, 0.271], [3.702, 1.131, 0.189], [7.415, 6.879, 5.948], [3.712, 10.045, 5.16], [8.584, 1.573, 3.401], [1.672, 1.758, 3.513], [5.351, 7.853, 0.725], [0.45, 5.628, 5.721], [7.528, 3.835, 4.499], [3.854, 0.167, 7.781], [5.29, 7.097, 3.779], [4.904, 6.174, 8.838], [3.667, 9.054, 2.498], [0.124, 9.767, 1.756], [0.959, 0.799, 5.93], [1.9, 5.296, 1.533], [2.479, 8.232, 6.885], [4.882, 2.895, 2.389], [9.534, 4.202, 10.118], [2.656, 6.896, 3.886]], "Sc": [[3.954, 6.45, 5.383], [6.816, 5.809, 4.285], [5.174, 9.137, 4.012], [8.435, 5.453, 1.206], [3.849, 6.945, 2.136], [4.966, 1.705, 8.771], [4.906, 9.81, 0.996], [3.022, 6.839, 8.416]], "Si": [[1.337, 2.167, 5.079], [0.05, 4.651, 8.727], [8.847, 3.115, 3.849], [5.721, 3.79, 1.27], [5.654, 6.392, 0.112], [9.998, 8.754, 0.487], [10.043, 4.26, 6.396], [2.606, 3.803, 7.114], [3.789, 9.233, 6.612], [1.378, 6.415, 0.429], [6.745, 8.37, 6.353], [7.698, 9.824, 9.07]]}}, "run_times": ["a learned potential's quench at 7 K/ps in LAMMPS, 4 melts to a run, 4 runs (400 atoms): 3,316 to 3,660 s each on 4 vCPUs (AMD EPYC).", "a learned potential's quench of 6 small cells in LAMMPS (81 atoms): 197 s on 4 vCPUs (AMD EPYC).", "r²SCAN relaxation, 6 runs (76 to 81 atoms): 55 to 160 s each on 16 vCPUs (Intel Xeon).", "r²SCAN single point, 6 runs (76 to 81 atoms): 11 to 17 s each on 16 vCPUs (Intel Xeon).", "HSE06 single point, 6 runs (76 to 81 atoms): 14 to 54 s each on 16 vCPUs (AMD EPYC, Intel Xeon)."]}